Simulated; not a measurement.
{"formula": "Ca2ScRh7P3", "space_group": "I-4m2", "property": "orbital make-up of the electronic states", "method": {"name": "r²SCAN, with Löwdin's projections of the states", "program": "our DFT code", "known_error": "In our tests on 61 crystals, our DFT code and VASP agreed within 0.05 eV on a centre and 1 point on a share nine times in ten, but another choice of orbitals often changes a share by 10 to 60% of itself, and typically moves a centre by 0.1 eV, or by 0.3 for an early metal's d and 0.7 for a metal's p."}, "notes": ["Our DFT code projects the states on free atoms' orbitals, made orthogonal by Löwdin's method, and our own script averages over energy, so counts and shares are approximate.", "A shell's centre is the mean energy of the middle 80% of its filled states, over all its element's atoms, and its marks are the means around their 10% and 90% points. Its count includes its share of the bonds, so a formally empty shell has one too.", "Energies are from the Fermi level, and states are counted down to −12 eV, or −17 for Sc 3d and P 3p. A shell may have gaps between its marks, so its centre is a mean and needn't be a level. Weight in a distant band can pull a mark far out, and the centre too.", "Densities of states are of both spins, and are converged to about 5%, except beside narrow peaks and in dips. Those at the Fermi level are averaged over about 0.1 eV, so beside a steep edge they take in its tail.", "The rest of the states lies in shells that aren't named, such as most elements' outer s, or in no orbital, as between the atoms. Most metals' empty p shells aren't projected on, so their neighbours' counts and shares take in part of that weight.", "The empty d shell of Ca is projected on for the shares, and not for the counts.", "The d shells of Ca and Sc are wide enough to take in part of the neighbours' states, so their weight in the filled states and at the Fermi level can be too high."], "values": {"filled_shells": {"Sc 3d": {"electrons_per_atom": 1.8, "centre_eV": -2.33, "lower_mark_eV": -4.2, "upper_mark_eV": -0.6}, "Rh 4d": {"electrons_per_atom": 8.4, "centre_eV": -2.55, "lower_mark_eV": -5.0, "upper_mark_eV": -0.8}, "P 3p": {"electrons_per_atom": 3.6, "centre_eV": -4.61, "lower_mark_eV": -6.0, "upper_mark_eV": -1.0}}, "states_at_the_fermi_level_per_eV_per_atom": 0.52, "mean_states_per_eV_per_atom_in_ranges_from_the_fermi_level": {"−1.5 to 0 eV": 0.91, "−0.3 to 0 eV": 0.53, "0 to 0.3 eV": 0.66, "0 to 1.5 eV": 0.4}, "shares_at_the_fermi_level_percent": {"Rh 4d": 61, "P 3p": 14, "Ca 3d": 5, "Sc 3d": 5, "the rest": 15}, "states_at_the_fermi_level_per_eV_per_atom_of_its_element": {"Ca 3d": 0.18, "Sc 3d": 0.34, "Rh 4d": 0.58, "P 3p": 0.31}}, "structure": {"cell": {"a": 4.001, "c": 26.205}, "sites": [["Ca", "4e", 0, 0, 0.1632], ["Sc", "2a", 0, 0, 0], ["Rh", "2b", 0, 0, 0.5], ["Rh", "4e", 0, 0, 0.2886], ["Rh", "4f", 0, 0.5, 0.0752], ["Rh", "4f", 0, 0.5, 0.5749], ["P", "2c", 0, 0.5, 0.25], ["P", "4e", 0, 0, 0.3793]], "relaxed_in": "r²SCAN", "starting_structure": "a guess, made by putting other elements into another crystal's structure, and relaxing or resizing it with learned potentials"}, "ground_state": {"method": "r²SCAN", "program": "our DFT code", "energy_above_hull_meV_per_atom": 0, "magnetic_order": "none"}, "notes_on_the_results": {"notes": ["Within 1.5 eV of the Fermi level the density of states, per eV and atom and averaged over about 0.1 eV, is highest (1.49) at the lower end of that range. Within 1.5 eV of the Fermi level it is lowest (0.22) at +0.95 eV."]}, "run_times": {"this_property": ["Our DFT code, r²SCAN single point with density of states, 2 runs (13 atoms, 9×9×9 k-mesh, 17×17×17 k-mesh for the density of states): 97 s to 1.8 min each on 16 vCPUs (AMD EPYC).", "Of these, the runs added for the analysis of the shells (methods run: r²SCAN) used 26 vCPU-minutes.", "Of these, the runs added for the analysis of the Fermi level (methods run: r²SCAN) used 29 vCPU-minutes.", "A calculation may also rest on runs that weren't added for it."]}}